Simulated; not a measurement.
{"formula": "K5AuO2At2", "space_group": "Pbam", "property": "orbital make-up of the electronic states", "method": {"name": "r²SCAN+rVV10, with Löwdin's projections of the states", "program": "our DFT code", "known_error": "In our tests on 61 crystals, our DFT code and VASP agreed within 0.05 eV on a centre and 1 point on a share nine times in ten, but another choice of orbitals often changes a share by 10 to 60% of itself, and typically moves a centre by 0.1 eV, or by 0.3 for an early metal's d and 0.7 for a metal's p."}, "notes": ["Our DFT code projects the states on free atoms' orbitals, made orthogonal by Löwdin's method, and our own script averages over energy, so counts and shares are approximate.", "A shell's centre is the mean energy of the middle 80% of its filled states, over all its element's atoms, and its marks are the means around their 10% and 90% points. Its count includes its share of the bonds, so a formally empty shell has one too.", "What a shell has below the lowest energy that is counted, as in the 2s bands of N, O and F, is left out, so its count can be short.", "Energies are from the valence-band top, and states are counted down to −12 eV, or −17 for K 3p. A shell may have gaps between its marks, so its centre is a mean and needn't be a level. Weight in a distant band can pull a mark far out, and the centre too.", "The shares of the highest filled and the lowest empty state are means over any states that are degenerate with them. Those within 0.3 eV can differ, since a flatter band nearby can outweigh that state.", "These states are calculated without spin–orbit coupling, which would split At 6p and Au 5d.", "The remaining notes are on the crystal's structure and ground state.", "Nearly all the compounds of At from which the hull is built are copies of like elements' compounds, so a missing competing phase is likelier than usual.", "Spin–orbit coupling, left out unless a result names it, is strong in At. In our r²SCAN tests it raised four astatides' formation energies by 0.2 eV per At atom, lowered KAtF₄'s by as much, and narrowed the astatides' gaps by up to 0.9 eV.", "In our tests on compounds of Rh, Ir, Pd, Pt or Au with oxygen or a halogen, the gap in r²SCAN+rVV10 was typically 30 to 50% narrower than HSE06's, which may itself be too wide."], "caution": "Some of these results are doubtful; see the notes after them.", "values": {"filled_shells": {"K 3p": {"electrons_per_atom": 6.0, "centre_eV": -13.96, "lower_mark_eV": -14.2, "upper_mark_eV": -13.7}, "Au 5d": {"electrons_per_atom": 9.4, "centre_eV": -3.12, "lower_mark_eV": -4.2, "upper_mark_eV": -1.0}, "O 2p": {"electrons_per_atom": 5.2, "centre_eV": -1.58, "lower_mark_eV": -4.2, "upper_mark_eV": -0.1}, "At 6p": {"electrons_per_atom": 5.6, "centre_eV": -3.03, "lower_mark_eV": -3.5, "upper_mark_eV": -2.3}}, "shares_within_0.3_eV_of_the_valence_band_top_percent": {"O 2p": 69, "Au 5d": 25, "the rest": 5}, "shares_within_0.3_eV_of_the_conduction_band_bottom_percent": {"Au 5d": 6, "O 2p": 6, "At 6p": 2, "the rest": 86}, "shares_of_the_highest_filled_state_percent": {"O 2p": 71, "Au 5d": 25, "the rest": 4}, "shares_of_the_lowest_empty_state_percent": {"Au 5d": 10, "O 2p": 5, "At 6p": 1, "the rest": 85}}, "structure": {"cell": {"a": 7.198, "b": 14.065, "c": 5.523}, "sites": [["K", "2a", 0, 0, 0], ["K", "4g", 0.0949, 0.2598, 0], ["K", "4h", 0.166, 0.6001, 0.5], ["Au", "2c", 0, 0.5, 0], ["O", "4g", 0.182, 0.6101, 0], ["At", "4h", 0.1555, 0.8558, 0.5]], "relaxed_in": "r²SCAN+rVV10", "starting_structure": "a guess, made by putting other elements into another crystal's structure, with its cell estimated from like compounds, by learned potentials and a fit to DFT's volumes"}, "ground_state": {"method": "r²SCAN+rVV10", "program": "our DFT code", "energy_above_hull_meV_per_atom": 0, "magnetic_order": "none"}, "notes_on_the_results": {"notes": ["The highest energy at which K 3p holds most of the states is −13.53 eV, and the next band begins 8.75 eV above that.", "The rest of the states lies in shells that aren't named, such as most elements' outer s, or in no orbital, as between the atoms. At the conduction-band bottom it is so large that the named shells are a poor description. Most metals' empty p shells aren't projected on, so their neighbours' counts and shares take in part of that weight."]}, "run_times": {"this_property": ["Our DFT code, r²SCAN+rVV10 single point with density of states (20 atoms, 60 k-points, 320-point k-mesh for the density of states): 89 s on 16 vCPUs (Intel Xeon)."]}}